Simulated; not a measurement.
{"series": "Diffusion of F along the Σ3 (110) twist boundary of metals", "what_changes": "the host", "about": "These values are gathered from the members' own records, and the series may have further members that aren't given here. A pair of members is compared in the methods that have both. The methods disagree on it if two put it in opposite orders, each by more than any stated margin, and it's otherwise too close to tell if one is within that margin. Signs are counted likewise. A percentage is null where the mean size is within the margin. Agreement between methods doesn't show that they're right.", "quantities": [{"quantity": "activation energy in the easiest direction, in eV", "methods_and_checks": ["r²SCAN forms and saddles in the DFT code, from a learned potential's search, with the other methods as single points on those structures, scaled to their own lattices. They're at 0 K, with one defect in a small periodic cell. Each activation energy counts from the lowest state in its own cell, so a boundary that binds the mover can have a higher one than the crystal and still carry more. H, B, C, N and O were made to travel only as interstitials. This sort missed its lab check, of activation energies in metals. Differences between guests in one metal were off by 0.41 eV, or 148% of their measured size. Differences between metals' self-diffusion were off by 0.50 eV, or 54% of their measured size. Most guests' measurements are of the triple product, which includes segregation, and were compared with the route's top over the guest in the perfect crystal. The median of three of our higher-energy boundaries stood for a polycrystal. Each was taken in its easiest direction, though a real polycrystal needs the harder ones too."], "members": [{"member": "Mo (bcc)", "r²SCAN": 0.62, "PBEsol": 0.64, "RPBE": 0.7}, {"member": "W (bcc)", "r²SCAN": 1.05, "PBEsol": 1.15, "RPBE": 1.26}], "agreement": {"margin": 0.05, "all methods": {"on_each_member's_sign": {"agree": 2, "disagree": 0}, "on_each_pair's_order": {"agree": 1, "disagree": 0}}, "PBEsol against r²SCAN": {"on_each_member's_sign": {"agree": 2, "disagree": 0}, "on_each_pair's_order": {"agree": 1, "disagree": 0}, "mean_difference": 0.06, "mean_absolute_difference_as_percent_of_the_mean_size": 7.2, "mean_absolute_difference_in_changes_between_members_as_percent_of_their_mean_size": 18.6}, "RPBE against r²SCAN": {"on_each_member's_sign": {"agree": 2, "disagree": 0}, "on_each_pair's_order": {"agree": 1, "disagree": 0}, "mean_difference": 0.145, "mean_absolute_difference_as_percent_of_the_mean_size": 17.4, "mean_absolute_difference_in_changes_between_members_as_percent_of_their_mean_size": 30.2}}}, {"quantity": "segregation energy of the lowest state, in eV (negative where it's bound)", "methods_and_checks": ["r²SCAN forms and saddles in the DFT code, from a learned potential's search, with the other methods as single points on those structures, scaled to their own lattices. They're at 0 K, with one defect in a small periodic cell. Each activation energy counts from the lowest state in its own cell, so a boundary that binds the mover can have a higher one than the crystal and still carry more. H, B, C, N and O were made to travel only as interstitials. This sort missed its lab check, of activation energies in metals. Differences between guests in one metal were off by 0.41 eV, or 148% of their measured size. Differences between metals' self-diffusion were off by 0.50 eV, or 54% of their measured size. Most guests' measurements are of the triple product, which includes segregation, and were compared with the route's top over the guest in the perfect crystal. The median of three of our higher-energy boundaries stood for a polycrystal. Each was taken in its easiest direction, though a real polycrystal needs the harder ones too."], "members": [{"member": "Mo (bcc)", "r²SCAN": -0.83, "PBEsol": -0.69, "RPBE": -0.69}, {"member": "W (bcc)", "r²SCAN": -1.1, "PBEsol": -1.01, "RPBE": -1.02}], "agreement": {"margin": 0.05, "all methods": {"on_each_member's_sign": {"agree": 2, "disagree": 0}, "on_each_pair's_order": {"agree": 1, "disagree": 0}}, "PBEsol against r²SCAN": {"on_each_member's_sign": {"agree": 2, "disagree": 0}, "on_each_pair's_order": {"agree": 1, "disagree": 0}, "mean_difference": 0.115, "mean_absolute_difference_as_percent_of_the_mean_size": 11.9, "mean_absolute_difference_in_changes_between_members_as_percent_of_their_mean_size": 18.5}, "RPBE against r²SCAN": {"on_each_member's_sign": {"agree": 2, "disagree": 0}, "on_each_pair's_order": {"agree": 1, "disagree": 0}, "mean_difference": 0.11, "mean_absolute_difference_as_percent_of_the_mean_size": 11.4, "mean_absolute_difference_in_changes_between_members_as_percent_of_their_mean_size": 22.2}}}, {"quantity": "activation energy in the easiest direction less the perfect crystal's, in eV", "methods_and_checks": ["r²SCAN forms and saddles in the DFT code, from a learned potential's search, with the other methods as single points on those structures, scaled to their own lattices. They're at 0 K, with one defect in a small periodic cell. Each activation energy counts from the lowest state in its own cell, so a boundary that binds the mover can have a higher one than the crystal and still carry more. H, B, C, N and O were made to travel only as interstitials. This sort missed its lab check, of activation energies in metals. Differences between guests in one metal were off by 0.41 eV, or 148% of their measured size. Differences between metals' self-diffusion were off by 0.50 eV, or 54% of their measured size. Most guests' measurements are of the triple product, which includes segregation, and were compared with the route's top over the guest in the perfect crystal. The median of three of our higher-energy boundaries stood for a polycrystal. Each was taken in its easiest direction, though a real polycrystal needs the harder ones too."], "members": [{"member": "Mo (bcc)", "r²SCAN": 0.05, "PBEsol": -0.02, "RPBE": -0.01}, {"member": "W (bcc)", "r²SCAN": 0.09, "PBEsol": 0.1, "RPBE": 0.12}], "agreement": {"margin": 0.05, "all methods": {"on_each_member's_sign": {"agree": 1, "disagree": 0, "too_close_to_tell": 1}, "on_each_pair's_order": {"agree": 0, "disagree": 0, "too_close_to_tell": 1}}, "PBEsol against r²SCAN": {"on_each_member's_sign": {"agree": 1, "disagree": 0, "too_close_to_tell": 1}, "on_each_pair's_order": {"agree": 0, "disagree": 0, "too_close_to_tell": 1}, "mean_difference": -0.03, "mean_absolute_difference_as_percent_of_the_mean_size": 57.1, "mean_absolute_difference_in_changes_between_members_as_percent_of_their_mean_size": null}, "RPBE against r²SCAN": {"on_each_member's_sign": {"agree": 1, "disagree": 0, "too_close_to_tell": 1}, "on_each_pair's_order": {"agree": 0, "disagree": 0, "too_close_to_tell": 1}, "mean_difference": -0.015, "mean_absolute_difference_as_percent_of_the_mean_size": 64.3, "mean_absolute_difference_in_changes_between_members_as_percent_of_their_mean_size": null}}}, {"quantity": "activation energy of that mover's dilute flux in the easiest direction less the perfect crystal's, in eV (with the segregation energy counted)", "methods_and_checks": ["r²SCAN forms and saddles in the DFT code, from a learned potential's search, with the other methods as single points on those structures, scaled to their own lattices. They're at 0 K, with one defect in a small periodic cell. Each activation energy counts from the lowest state in its own cell, so a boundary that binds the mover can have a higher one than the crystal and still carry more. H, B, C, N and O were made to travel only as interstitials. This sort missed its lab check, of activation energies in metals. Differences between guests in one metal were off by 0.41 eV, or 148% of their measured size. Differences between metals' self-diffusion were off by 0.50 eV, or 54% of their measured size. Most guests' measurements are of the triple product, which includes segregation, and were compared with the route's top over the guest in the perfect crystal. The median of three of our higher-energy boundaries stood for a polycrystal. Each was taken in its easiest direction, though a real polycrystal needs the harder ones too."], "members": [{"member": "Mo (bcc)", "r²SCAN": -0.78, "PBEsol": -0.71, "RPBE": -0.7}, {"member": "W (bcc)", "r²SCAN": -1.01, "PBEsol": -0.91, "RPBE": -0.9}], "agreement": {"margin": 0.05, "all methods": {"on_each_member's_sign": {"agree": 2, "disagree": 0}, "on_each_pair's_order": {"agree": 1, "disagree": 0}}, "PBEsol against r²SCAN": {"on_each_member's_sign": {"agree": 2, "disagree": 0}, "on_each_pair's_order": {"agree": 1, "disagree": 0}, "mean_difference": 0.085, "mean_absolute_difference_as_percent_of_the_mean_size": 9.5, "mean_absolute_difference_in_changes_between_members_as_percent_of_their_mean_size": 13.0}, "RPBE against r²SCAN": {"on_each_member's_sign": {"agree": 2, "disagree": 0}, "on_each_pair's_order": {"agree": 1, "disagree": 0}, "mean_difference": 0.095, "mean_absolute_difference_as_percent_of_the_mean_size": 10.6, "mean_absolute_difference_in_changes_between_members_as_percent_of_their_mean_size": 13.0}}}]}